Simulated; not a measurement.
{"reaction": "MoCl5 + SiHCl3 → Mo(SiCl3)Cl4 + HCl", "what": "Silylation in the gas: the SiCl3 of SiHCl3 takes the place of Cl on Mo, and that leaves with its H.", "about": "One reaction of two uncharged molecules in the gas. The first is a precursor for atomic layer or chemical vapour deposition, a fragment of one or the product of its earlier exchanges, and the other a co-reactant, etchant, by-product or radical that it may meet. Such reactions run where doses overlap, and are only analogues of those on a surface. The reaction was listed by rule, so the same pair may react faster in another way, and its molecules may never have been made. Each is taken as a monomer, though some, such as BH3 and many of Al's, dimerise. Formulas show which atoms are joined, and no multiple bonds.", "method": {"program": "PySCF 2.15.1, in Gaussian basis sets with density fitting. Elements beyond Kr have scalar-relativistic core potentials, and lighter ones no relativity.", "search": "The learned potential OrbMol-v2 searched each molecule's shapes, conformers and spins. It sought the path from random guesses with the bonds half made, and by drawing the free molecules together, and followed each saddle down on both sides. Isomers of one complex are taken to interconvert freely.", "structures": "The lowest few forms of each molecule and the lowest path's saddles were relaxed in ωB97X-D3(BJ), in def2-TZVP with def2-SVP on C and H. So were that path's intermediates, and the reactants' complex and the deepest one where the potential binds them by over 34 kJ/mol, in one whole spin. That functional also gave the harmonic vibrations (by finite differences), the dipoles, the Mayer bond orders and the Hirshfeld charges, whose free atoms are spherical, spin-restricted Hartree–Fock ones.", "energies": "Single points on those structures in def2-TZVPD, with no counterpoise correction. ωB97M-V is the main method, and each molecule has the spin that is lowest in it. Open shells are unrestricted, and so is a singlet saddle, pair's complex or molecule with a partly filled d shell, where ωB97X-D3(BJ) finds that lower. Those states were tested for stability only in that functional, from which the others start. The d⁰ molecules of Cr, Ru and Os were tested too, unless a doubt says otherwise, but are taken as open shells only where all four functionals prefer that by 8 kJ/mol or more, since exact exchange favours it. Other singlet molecules are restricted and untested. r²SCAN has no exact exchange, and usually puts barriers too low. Spin–orbit coupling is left out, but for the levels of free O, OH and halogen atoms, which are from separate first-order PBE0 runs in our DFT code.", "CCSD(T)": "On restricted Hartree–Fock orbitals with a frozen core, in def2-TZVPP, plus MP2's change on going to def2-QZVPP. It isn't extrapolated to a complete basis. Transition metals' outer s and p shells, and the d shells of Ga to Br and In to I, are correlated in these valence bases with no counterpoise correction, which overbinds their saddles and complexes (by up to 26 kJ/mol, or 39%, in a few tests in MP2).", "thermal_terms": "Ideal gases at 1 bar, of rigid rotors with unscaled harmonic vibrations, each in one conformer. The entropy of modes under about 100 cm⁻¹ is damped by Grimme's formula. All the methods share these terms.", "rates": "Transition-state theory from the free reactants over each saddle, with Eckart's tunnelling. That is in series with their meeting, as hard spheres 5 Å across, and with the products' parting, by detailed balance with such a meeting (or for a single product, with its falling apart at kT/h). They're forward rates, in the limit of high pressure, with any complex in a steady state. An error of 10 kJ/mol changes one eightfold at 300 °C. The shared entropies' error can be tenfold too, and isn't in the spread."}, "known_errors": ["Against measurements on small molecules, ωB97M-V missed three of our five marks. Its reaction enthalpies are off by 7 kJ/mol on average (8%) in 27 cases with no transition metal, which passed, and by 20 (24%) in 14 with one, which missed. Its 16 rates of abstraction are off threefold on average, which passed. Its 12 other rates are off twentyfold, and their changes between like cases by 106%, which missed. The worst are its only two of transition metals: Ti(NMe2)4 with NH3 is ten million times too slow, for no known reason, and Fe(CO)4 with H2, which changes spin, 20,000 times too fast. Its 20 activation energies are off by 7 kJ/mol (42%), which missed. In that order CCSD(T), which lacks that Ti case, is off by 6%, 16%, elevenfold, eightfold and 21%. Four more cases have no calculated rate. Nearly all the rates are of silanes and germanes, and none is of Mo, W, Ru, Rh or Ir, nor of an exchange between centres, a silylation, an addition to an oxo or a transfer of O.", "In 47 random cases with a rate, most of them small, a separate search from other random starts gave one over ten times higher in 1 (2%), by 300,000 times, and over ten times lower in 2.", "DFT refines only the potential's lowest saddle for a stage, unless that fails. "], "molecules": {"MoCl5": {"spin": "doublet", "reacting_bonds": ["Mo–Cl 2.28 Å, order 1.13"], "charges_e": ["Mo +0.65"], "dipole_D": 1.23, "symmetry_number": 2}, "SiHCl3": {"spin": "singlet", "reacting_bonds": ["H–Si 1.47 Å, order 0.94"], "dipole_D": 0.83, "symmetry_number": 3}, "Mo(SiCl3)Cl4": {"spin": "doublet", "reacting_bonds": ["Mo–Si 2.50 Å, order 0.90"], "charges_e": ["Mo +0.51"], "dipole_D": 1.46, "symmetry_number": 1}, "HCl": {"spin": "singlet", "reacting_bonds": ["H–Cl 1.28 Å, order 0.99"], "dipole_D": 1.26, "symmetry_number": 1}}, "reaction_enthalpy_at_298_K_kJ_mol": {"ωB97M-V": 37.1, "PW6B95-D3(BJ)": 38.8, "PBE0-D3(BJ)": 40.1, "r²SCAN-D4": 62.3, "CCSD(T)": 44.2, "range": "25.2 kJ/mol, 57% of their mean size", "signs": "agree"}, "of_which_zero_point_kJ_mol": -5.7, "reaction_entropy_at_298_K_J_mol_K": -27.1, "ωB97M-V_reaction_free_energy_at_1_bar_kJ_mol": {"100 °C": 47.7, "200 °C": 51.0, "300 °C": 54.2, "400 °C": 57.4}, "paths": [{"whole_spin": "doublet", "tries": 192, "path": "The lowest found. A lower one may exist.", "stages": [{"saddle_between": "the reactants' complex and the products' complex, by descents in DFT", "imaginary_mode_cm-1": "606i", "enthalpy_over_the_free_reactants_at_298_K_kJ_mol": {"ωB97M-V": 106.1, "PW6B95-D3(BJ)": 97.1, "PBE0-D3(BJ)": 91.0, "r²SCAN-D4": 97.8, "range": "15.1 kJ/mol, 15% of their mean size", "signs": "agree"}, "of_which_zero_point_kJ_mol": -4.9, "entropy_at_298_K_J_mol_K": -184.7, "parting": ["Mo–Cl 2.60 Å, order 0.65", "H–Si 1.72 Å, order 0.30"], "forming": ["Mo–Si 2.81 Å, order 0.56", "H–Cl 1.58 Å, order 0.36"], "other_bonds_between_the_two": ["Mo–H 1.91 Å, order 0.20"], "charge_on_the_first_reactants_atoms_e": -0.09, "spin_on_them": 1.04, "structure_Å": "Mo 0.00 0.00 0.00; Cl 2.03 0.73 -0.65; Cl 0.93 -0.97 1.82; Cl -2.41 -0.51 0.82; Cl -0.59 -0.26 -2.17; Cl -0.71 1.99 0.63; Cl -0.57 -3.92 1.29; Si -0.36 -2.76 -0.34; H -1.26 -1.41 0.23; Cl -1.68 -3.40 -1.72; Cl 1.53 -2.80 -1.05"}]}], "rates": {"°C": [100, 200, 300, 400], "log10_rate_constant_cm3_per_molecule_and_s": {"ωB97M-V": [-30.9, -27.7, -25.6, -24.0], "PW6B95-D3(BJ)": [-29.6, -26.7, -24.7, -23.3], "PBE0-D3(BJ)": [-28.8, -26.0, -24.2, -22.9], "r²SCAN-D4": [-29.7, -26.8, -24.8, -23.4], "range": [2.1, 1.7, 1.4, 1.1]}, "ωB97M-V_log10_chance_per_collision": [-21.3, -18.1, -16.0, -14.5], "ωB97M-V_limited_at_300_°C_by": "a saddle", "ωB97M-V_tunnelling_factor_at_the_highest_saddle": [1.3, 1.2, 1.1, 1.1]}, "notes_on_the_results": {"doubts": ["In the product an atom bridges the metal and a Si (Si–Cl 2.07 Å, order 1.05), which its formula doesn't show."]}, "run_times": ["search over shapes, conformers and spins, with the learned potential OrbMol-v2, 4 runs (2 to 9 atoms): 10 to 39 s each on 4 vCPUs (AMD EPYC, Intel Xeon).", "ωB97X-D3(BJ) relaxations and vibrations, and single points in four functionals, in PySCF, 2 runs (6 to 9 atoms): 1,621 to 3,072 s each on 16 vCPUs (AMD EPYC).", "ωB97X-D3(BJ) relaxations and vibrations, and single points in four functionals, in PySCF (5 atoms): 83 s on 8 vCPUs (Intel Xeon).", "ωB97X-D3(BJ) relaxations and vibrations, and single points in four functionals, in PySCF (2 atoms): 8 s on 4 vCPUs (AMD EPYC).", "search for a reaction's path, with the learned potential OrbMol-v2, 2 runs (11 atoms): 224 to 463 s each on 16 vCPUs (AMD EPYC).", "ωB97X-D3(BJ) saddle search and vibrations, and single points in four functionals, in PySCF (11 atoms): 9,435 s on 16 vCPUs (Intel Xeon).", "CCSD(T) in a triple-zeta basis, and MP2 in that and a quadruple-zeta one, in PySCF (6 atoms): 2,445 s on 16 vCPUs (AMD EPYC).", "CCSD(T) in a triple-zeta basis, and MP2 in that and a quadruple-zeta one, in PySCF, 2 runs (2 to 5 atoms): 4 to 143 s each on 4 vCPUs (AMD EPYC).", "CCSD(T) in a triple-zeta basis, and MP2 in that and a quadruple-zeta one, in PySCF (9 atoms): 19,896 s on 32 vCPUs (AMD EPYC)."]}